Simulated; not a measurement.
{"property": "segregation of a dopant, solute or vacancy to a planar fault", "host": "Cu", "host_structure": "fcc", "fault": "top of the slip by 1/2[1 -1 0] on (1 1 0)", "guest": "W on a site of Cu", "series": ["Guests on sites of Cu at the top of the slip by 1/2[1 -1 0] on (1 1 0) in fcc Cu"], "definition": "A segregation energy is that of the cell with the guest at a site, less that with it at the reference, 10.8 Å from the fault's middle. A negative one means that the fault binds the guest. The crystal has slipped by 0.50 of the vector, where its energy is highest, so a negative one lowers the barrier to slip.", "method": "r²SCAN, with plane waves and PAW, in a fixed periodic cell of 136 sites, in which the faults lie 22 Å apart and the guest 8.8 Å from its images. The learned potential PET-MAD, which knows no charge, relaxed 15 starts, with the guest or its neighbours pushed off each site. r²SCAN relaxed every atom, from each ideal site, keeping each start's symmetry, with each atomic plane's centre held sideways. The plane waves faded out smoothly about a cutoff of 450 eV, with Gaussian smearing of 0.2 eV, and energies are taken to zero width. It was relaxed on 4×4×1 k-points, and its energy is on 7×7×2. The DFT code's search for lower electronic states ran on each final structure, on the coarser mesh, and included magnetic ones. PBEsol and RPBE repeated the main sites as single points on r²SCAN's structures, at 360 and 360 eV. The structures were scaled by 0.997 for PBEsol and 1.027 for RPBE, which brings the pure host to that functional's own volume. There is no spin–orbit coupling, and no vibration or temperature. Neighbours are listed out to 3.08 Å, or to 1.22 times the nearest one's distance if that is more.", "known_errors": "These segregation energies haven't been checked against measurements. Wider or longer cells, or denser k-meshes, moved the energies of ten substitutional solutes in nonmagnetic elemental metals by 0.005 eV (5%) on average, and at most by 0.02. Larger cells weren't tried in compounds. A search with three times the starts and no symmetry changed one of 13 cases drawn at random, none of them an interstitial, by over 0.01 eV. That was Ni in TiN, by 0.06, which can leave its site in several directions. A metal's expansion is an estimate, corrected by the finer mesh's stress and a guessed stiffness, and can differ by 0.05 Å from its relaxed structure's.", "segregation_energy_on_the_site_nearest_the_fault's_middle_eV": {"r2SCAN": 0.161, "PBEsol": 0.168, "RPBE": 0.201}, "agreement": "The methods agree on the sign. They span 0.04, or 23% of their mean size.", "lowest_site_near_the_fault": {"height_ang": -1.9, "segregation_energy_eV": {"r2SCAN": -0.074, "PBEsol": -0.087, "RPBE": -0.053}}, "sites": [{"height_ang": -0.75, "segregation_energy_eV": {"r2SCAN": 0.161, "PBEsol": 0.168, "RPBE": 0.201}, "r2SCAN": {"without_the_guest": {"neighbours_ang": "2 Cu at 2.328, 1 Cu at 2.465, 4 Cu at 2.476, 2 Cu at 2.528, 2 Cu at 2.932", "bader_charge_e": -0.02}, "neighbours_ang": "2 Cu at 2.415, 4 Cu at 2.576, 2 Cu at 2.597, 1 Cu at 2.622, 2 Cu at 2.801", "move_off_the_site_ang": 0.17, "bader_charge_e": 0.62, "segregation_on_the_coarser_mesh_eV": 0.205}}, {"height_ang": -1.9, "segregation_energy_eV": {"r2SCAN": -0.074, "PBEsol": -0.087, "RPBE": -0.053}, "r2SCAN": {"without_the_guest": {"neighbours_ang": "4 Cu at 2.476, 2 Cu at 2.528, 4 Cu at 2.551, 1 Cu at 2.557, 2 Cu at 2.932", "bader_charge_e": 0.01}, "neighbours_ang": "4 Cu at 2.547, 2 Cu at 2.560, 4 Cu at 2.600, 1 Cu at 2.631, 2 Cu at 2.845", "move_off_the_site_ang": 0.06, "bader_charge_e": 0.6, "segregation_on_the_coarser_mesh_eV": -0.072}}, {"height_ang": -3.21, "segregation_energy_eV": {"r2SCAN": 0.012}, "r2SCAN": {"without_the_guest": {"neighbours_ang": "1 Cu at 2.465, 1 Cu at 2.514, 4 Cu at 2.520, 2 Cu at 2.528, 4 Cu at 2.551", "bader_charge_e": 0.0}, "neighbours_ang": "1 Cu at 2.528, 2 Cu at 2.561, 4 Cu at 2.567, 5 Cu at 2.577", "move_off_the_site_ang": 0.02, "bader_charge_e": 0.59, "segregation_on_the_coarser_mesh_eV": 0.021}}, {"height_ang": -9.52, "segregation_energy_eV": {"r2SCAN": -0.02}, "r2SCAN": {"without_the_guest": {"neighbours_ang": "12 Cu at 2.529", "bader_charge_e": 0.0}, "neighbours_ang": "2 Cu at 2.562, 9 Cu at 2.569, 1 Cu at 2.573", "move_off_the_site_ang": 0.0, "bader_charge_e": 0.58, "segregation_on_the_coarser_mesh_eV": -0.035}}, {"height_ang": 10.78, "role": "the reference", "stands_at_eV": 0.0, "r2SCAN": {"without_the_guest": {"neighbours_ang": "12 Cu at 2.529", "bader_charge_e": 0.0}, "neighbours_ang": "2 Cu at 2.562, 10 Cu at 2.570", "move_off_the_site_ang": 0.0, "bader_charge_e": 0.58}}], "relaxation_volume_at_the_reference_from_the_cell's_pressure_r2SCAN_ang3": 5.7, "clean_fault_r2SCAN": {"energy_mJ_per_m2": 772, "expansion_along_the_normal_ang": 0.07, "volume_for_each_site_ang3": 11.47}, "perfect_crystal_r2SCAN": {"space_group": "Fm-3m (225)", "unstrained_cell_to_which_the_indices_refer": {"a_ang": 3.576, "b_ang": 3.576, "c_ang": 3.576, "alpha": 90.0, "beta": 90.0, "gamma": 90.0}, "bulk_modulus_at_fixed_shape_and_sites_GPa": 162}, "structures_r2SCAN": {"about": "The atoms are those nearest the guest, in Å from it, with z along the fault's normal.", "cell_ang": [[5.057, -7.151, 0.0], [5.057, 7.151, 0.0], [0.0, -1.788, 21.56]], "at_a_height_of_-0.75_ang": ["W 0.000 0.000 0.000", "Cu 0.000 1.921 1.462", "Cu 0.000 -1.925 1.462", "Cu 1.279 1.794 -1.336", "Cu -1.276 -1.789 -1.344", "Cu 1.276 -1.789 -1.344", "Cu -1.279 1.794 -1.336", "Cu 2.588 0.000 -0.211", "Cu -2.588 0.000 -0.211", "Cu 0.000 0.005 -2.622", "Cu 1.232 0.000 2.516", "Cu -1.232 0.000 2.516", "Cu -2.462 -1.768 1.309", "Cu 2.462 -1.768 1.309", "Cu 2.463 1.773 1.306", "Cu -2.463 1.773 1.306", "Cu 0.000 -3.552 -0.190", "Cu 0.000 3.557 -0.183", "Cu 2.534 0.002 -2.657", "Cu -2.534 0.002 -2.657", "Cu 0.000 -1.812 3.854", "Cu 0.000 1.816 3.854", "Cu 2.531 3.579 -0.170", "Cu -2.531 3.579 -0.170", "Cu 3.804 1.807 -1.344", "Cu -3.804 1.807 -1.344", "Cu 0.000 3.572 -2.652", "Cu 0.000 -3.570 -2.657", "Cu -1.260 -1.781 -3.896", "Cu 1.260 -1.781 -3.896"], "at_the_reference": ["W 0.000 0.000 0.000", "Cu 2.562 0.000 0.000", "Cu -2.562 0.000 0.000", "Cu 1.286 -1.816 1.284", "Cu 1.285 -1.814 -1.287", "Cu 1.285 1.814 1.287", "Cu 1.286 1.816 -1.284", "Cu -1.286 -1.816 1.284", "Cu -1.285 -1.814 -1.287", "Cu -1.285 1.814 1.287", "Cu -1.286 1.816 -1.284", "Cu 0.000 0.003 -2.572", "Cu 0.000 -0.003 2.572", "Cu 0.000 3.566 0.002", "Cu 0.000 -3.566 -0.002", "Cu 2.532 0.000 -2.537", "Cu 2.532 0.000 2.537", "Cu -2.532 0.000 -2.537", "Cu -2.532 0.000 2.537", "Cu -2.528 -3.576 0.000", "Cu -2.528 3.576 0.000", "Cu 3.801 -1.796 1.272", "Cu 3.801 1.796 -1.272", "Cu -3.801 -1.796 1.272", "Cu -3.801 1.796 -1.272", "Cu 0.000 -3.582 2.543", "Cu 0.000 3.582 -2.543", "Cu 0.000 3.581 2.546", "Cu 0.000 -3.581 -2.546", "Cu 1.260 -1.785 -3.815"]}, "run_times": ["r²SCAN relaxation of the perfect crystal, in the DFT code (1 atoms): 12 s on 8 vCPUs (AMD EPYC).", "r²SCAN single points of the perfect crystal, in the DFT code (17 atoms): 338 s on 8 vCPUs (AMD EPYC).", "r²SCAN relaxations and single points along a slip, in the DFT code (17 atoms): 1,095 s on 16 vCPUs (AMD EPYC).", "a search of a guest's sites and forms on the learned potential PET-MAD (136 atoms): 65 s on 16 vCPUs (AMD EPYC).", "r²SCAN runs of the wide cell without a guest, in the DFT code, 2 runs (136 atoms): 126 to 1,100 s each on 16 vCPUs (AMD EPYC, Intel Xeon).", "r²SCAN relaxation and single point of a guest at one site, in the DFT code, 5 runs (136 atoms): 1,783 to 5,196 s each on 16 vCPUs (AMD EPYC 9755, Intel Xeon, Intel Xeon 6975P-C, Intel Xeon Platinum 8259CL).", "PBEsol search for the perfect crystal's volume, in the DFT code (1 atoms): 4 s on 8 vCPUs (AMD EPYC).", "PBEsol single points on r²SCAN's structures, in the DFT code, 3 runs (136 atoms): 739 to 1,246 s each on 16 vCPUs (AMD EPYC, AMD EPYC 9755).", "RPBE search for the perfect crystal's volume, in the DFT code (1 atoms): 6 s on 8 vCPUs (AMD EPYC).", "RPBE single points on r²SCAN's structures, in the DFT code, 3 runs (136 atoms): 593 to 2,240 s each on 16 vCPUs (AMD EPYC 9755, Intel Xeon 6975P-C)."]}